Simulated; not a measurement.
{"subject": "Diffusion of N along the coincidence interface of Mo(110) with Ru(0001)", "series": ["Solutes and the host's own atoms diffusing along the coincidence interface of Mo(110) with Ru(0001), in which the moving element changes", "Diffusion of N along interfaces of Mo (bcc), in which the liner or cap changes"], "method": "Plane-wave PAW r²SCAN, at a cutoff of 510 eV, with no spin–orbit coupling, zero-point energy, tunnelling or entropy. The periodic cell has 154 sites and one defect, 9.5 Å from its images. Its size is fixed, as are the atoms at its second interface, 13.3 Å away through the Mo and 8.7 Å on the other side. The perfect crystal's cell has 128 sites, and meshes that are about as dense. A learned potential proposed the defect's forms and the hops between them, some of several atoms at once, from 4.5 Å into the Mo, where heights are negative, to 1.0 Å beyond the interface. The guest wasn't tried on the sites of the Ru or inside that, where it may lie lower. An optimiser of ours then relaxed on r²SCAN's forces the forms that might be lowest, and the forms and saddles of the lowest routes, aiming at 0.03 eV/Å, on 4 k-points and with a Gaussian smearing of 0.25 eV. Those runs had no spin. Hops in which atoms pass from site to site in a ring round the cell were left out. Each relaxed hop was traced from end to end, in steps that move no atom by more than about 1 Å, so a short one may have no points but its ends and its top. No frequencies were calculated. Each energy is a single point on 24 k-points, with a search for lower electronic states, extrapolated from a smearing of 0.15 eV. There the program solves a few k-points and interpolates to the rest, and the search's trials take a coarser mesh. The other methods are such single points on r²SCAN's deciding structures, on 24 k-points, scaled to their own volume of Mo: PBEsol (480 eV, lengths × 0.9932) and RPBE (480 eV, lengths × 1.008). Lengths, charges and moments are r²SCAN's. A route is a chain of hops that carries N on without end, at least partly along the named direction, and its migration barrier is its highest point over that defect's lowest form. Each activation energy counts from the lowest state in its own cell, so where the interface binds the mover it can have a higher one than the crystal and still carry more. An activation energy adds the cost of forming that defect from the lowest state of N in the same cell, with the host's atoms taken from or given to the perfect crystal. N was made to travel only as an interstitial.", "known_errors": "In random cases without a gap, a second search, twice as hard and on another potential, changed the easiest direction's value by 0.03 eV on average (2% of the mean value), and by over 0.1 eV in 4 of 32, and the other direction's by 0.02 eV on average (1% of the mean value), and by over 0.1 eV in 3 of 32. In tests, mostly of metals' grain boundaries, a new search in a cell of about twice the area changed the easiest direction's value by 0.15 eV on average (8% of the mean value), and by over 0.1 eV in 7 of 12, and the other direction's by 0.13 eV on average (6% of the mean value), and by over 0.1 eV in 3 of 11. One ordered boundary or interface at 0 K isn't a real one, which is more disordered and has many routes.", "lab_check": "This sort missed its lab check, of activation energies along wires' interfaces. Differences between liners or caps were off by 0.39 eV, or 128% of their measured size. Real liners and caps are often amorphous, and ours are crystals.", "clean_interface": {"method": "r²SCAN", "surface_cells_of_wire_and_partner": [15, 16], "angle_between_their_shortest_lattice_vectors_deg": 24.7, "wire_strain_percent": 0, "partner_principal_strains_percent": [3.0, 0.9], "wire_thickness_A": 13.3, "partner_thickness_A": 8.6, "wire_atoms_in_a_full_layer": 15, "wire_atoms_added_at_the_interface": 0, "wires_outer_layers": [{"atoms": 15, "spacing_from_the_partners_first_layer_A": 2.27}], "pairs_across_the_interface": {"Mo-Ru": {"shortest_A": 2.43, "within_3.6_A": {"pairs_per_nm2": 51.3, "mean_A": 2.94}}}, "work_of_separation_J_m2": 4.95, "work_of_parting_one_layer_within_the_wire_J_m2": 5.99, "found_by": "learned potentials' searches over translations and the number of the wire's atoms, with the lowest forms relaxed in r²SCAN. The orientation and termination were chosen, and the interface was kept sharp."}, "in_the_perfect_crystal": [{"defect": "N on a site", "searched": {"PET-MAD": {"starts": 5, "forms": 1}, "r²SCAN": {"forms": 1}}, "forms": [{"form": "A", "N": {"neighbours_A": {"Mo": [2.03, 2.12, 2.12, 2.12, 2.12]}, "next_atom_beyond_those_A": 3.45, "Voronoi_volume_A3": 12.8, "from_the_nearest_Mo_site_A": 1.37, "Bader_charge_e": -1.41}, "over_the_lowest_form_eV": {"r²SCAN": 0.0}}], "lowest_form_over_the_lowest_state_of_N_here_eV": {"r²SCAN": 1.05, "PBEsol": 0.96, "RPBE": 0.87}}, {"defect": "N as an interstitial", "searched": {"PET-MAD": {"starts": 18, "forms": 1, "paths": 10}, "r²SCAN": {"forms": 1, "paths": 1}}, "forms": [{"form": "A", "N": {"neighbours_A": {"Mo": [1.93, 1.93, 2.19, 2.19, 2.19, 2.19]}, "next_atom_beyond_those_A": 3.54, "Voronoi_volume_A3": 9.2, "Bader_charge_e": -1.54}, "over_the_lowest_form_eV": {"r²SCAN": 0.0}}], "lowest_form_over_the_lowest_state_of_N_here_eV": {"r²SCAN": 0.0, "PBEsol": 0.0, "RPBE": 0.0}, "main_hops": [{"hop": 1, "between_forms": ["A", "A"], "atoms_that_move_A": [["N", 1.57]], "N_at_the_top": {"neighbours_A": {"Mo": [1.95, 1.95, 1.95, 1.95]}, "next_atom_beyond_those_A": 2.87, "Voronoi_volume_A3": 10.0, "Bader_charge_e": -1.44}, "top_over_its_two_ends_eV": {"r²SCAN": [0.79, 0.79]}, "top_over_the_lowest_form_eV": {"r²SCAN": 0.79}}], "lowest_route_in_any_direction": {"hops_in_a_repeat": 2, "repeat_A": 3.15, "highest_hop": 1, "migration_barrier_eV": {"r²SCAN": 0.79, "PBEsol": 0.79, "RPBE": 0.68}}}], "at_the_interface": [{"defect": "N on a site", "searched": {"PET-MAD": {"starts": 34, "forms": 18}, "r²SCAN": {"forms": 3}}, "forms": [{"form": "A", "N": {"height_A": -2.07, "neighbours_A": {"Mo": [2.05, 2.08, 2.08, 2.13, 2.14]}, "next_atom_beyond_those_A": 3.31, "Voronoi_volume_A3": 12.3, "from_the_nearest_Mo_site_A": 1.35, "Bader_charge_e": -1.44}, "over_the_lowest_form_eV": {"r²SCAN": 0.0}}], "lowest_form_over_the_lowest_state_of_N_here_eV": {"r²SCAN": 0.91, "PBEsol": 0.88, "RPBE": 0.72}}, {"defect": "N as an interstitial", "searched": {"PET-MAD": {"starts": 220, "forms": 67, "paths": 772}, "r²SCAN": {"forms": 31, "paths": 21, "further_tops_looked_at": 39}}, "forms": [{"form": "A", "N": {"height_A": -2.1, "neighbours_A": {"Mo": [1.97, 1.99, 2.11, 2.14, 2.2, 2.26]}, "next_atom_beyond_those_A": 3.44, "Voronoi_volume_A3": 9.5, "Bader_charge_e": -1.55}, "over_the_lowest_form_eV": {"r²SCAN": 0.0}}, {"form": "B", "N": {"height_A": -2.12, "neighbours_A": {"Mo": [1.96, 1.98, 2.13, 2.16, 2.18, 2.28]}, "next_atom_beyond_those_A": 3.42, "Voronoi_volume_A3": 9.4, "Bader_charge_e": -1.55}, "over_the_lowest_form_eV": {"r²SCAN": 0.02}}, {"form": "C", "N": {"height_A": -2.15, "neighbours_A": {"Mo": [1.96, 1.97, 2.11, 2.17, 2.17, 2.28]}, "next_atom_beyond_those_A": 3.49, "Voronoi_volume_A3": 9.4, "Bader_charge_e": -1.55}, "over_the_lowest_form_eV": {"r²SCAN": 0.12}}, {"form": "D", "N": {"height_A": 0.03, "neighbours_A": {"Ru": [2.01, 2.13, 2.15], "Mo": [2.03, 2.08, 2.19]}, "next_atom_beyond_those_A": 3.04, "Voronoi_volume_A3": 9.5, "Bader_charge_e": -1.31}, "over_the_lowest_form_eV": {"r²SCAN": 0.3}}, {"form": "E", "N": {"height_A": -2.24, "neighbours_A": {"Mo": [1.96, 1.96, 2.13, 2.15, 2.15, 2.2]}, "next_atom_beyond_those_A": 3.46, "Voronoi_volume_A3": 9.1, "Bader_charge_e": -1.55}, "over_the_lowest_form_eV": {"r²SCAN": 0.37}}, {"form": "F", "N": {"height_A": 0.05, "neighbours_A": {"Ru": [2.0, 2.09, 2.16], "Mo": [2.01, 2.1, 2.24]}, "next_atom_beyond_those_A": 3.17, "Voronoi_volume_A3": 9.5, "Bader_charge_e": -1.31}, "over_the_lowest_form_eV": {"r²SCAN": 0.43}}, {"form": "G", "N": {"height_A": -1.38, "neighbours_A": {"Mo": [1.93, 1.95, 2.01, 2.14, 2.18]}, "next_atom_beyond_those_A": 2.97, "Voronoi_volume_A3": 10.0, "Bader_charge_e": -1.45}, "over_the_lowest_form_eV": {"r²SCAN": 0.65}}, {"form": "H", "N": {"height_A": 0.28, "neighbours_A": {"Ru": [1.88, 1.98, 1.99], "Mo": [1.93, 2.36]}, "next_atom_beyond_those_A": 3.04, "Voronoi_volume_A3": 9.8, "Bader_charge_e": -1.18}, "over_the_lowest_form_eV": {"r²SCAN": 0.86}}], "lowest_form_over_the_lowest_state_of_N_here_eV": {"r²SCAN": 0.0, "PBEsol": 0.0, "RPBE": 0.0}, "main_hops": [{"hop": 1, "between_forms": ["D", "H"], "atoms_that_move_A": [["N", 1.35]], "N_at_the_top": {"height_A": 0.05, "neighbours_A": {"Ru": [1.91, 1.98, 2.4], "Mo": [1.94, 2.16, 2.43]}, "next_atom_beyond_those_A": 2.95, "Voronoi_volume_A3": 9.7, "Bader_charge_e": -1.25}, "top_over_its_two_ends_eV": {"r²SCAN": [0.79, 0.23]}, "top_over_the_lowest_form_eV": {"r²SCAN": 1.09}}, {"hop": 2, "between_forms": ["F", "H"], "atoms_that_move_A": [["N", 1.33]], "N_at_the_top": {"height_A": 0.06, "neighbours_A": {"Ru": [1.9, 1.97, 2.43], "Mo": [1.92, 2.2, 2.45]}, "next_atom_beyond_those_A": 2.91, "Voronoi_volume_A3": 9.8, "Bader_charge_e": -1.25}, "top_over_its_two_ends_eV": {"r²SCAN": [0.72, 0.28]}, "top_over_the_lowest_form_eV": {"r²SCAN": 1.14}}, {"hop": 3, "between_forms": ["E", "G"], "atoms_that_move_A": [["N", 1.52]], "N_at_the_top": {"height_A": -1.67, "neighbours_A": {"Mo": [1.91, 1.94, 1.96, 2.0]}, "next_atom_beyond_those_A": 2.85, "Voronoi_volume_A3": 10.4, "Bader_charge_e": -1.43}, "top_over_its_two_ends_eV": {"r²SCAN": [0.87, 0.59]}, "top_over_the_lowest_form_eV": {"r²SCAN": 1.24}}, {"hop": 4, "between_forms": ["C", "E"], "atoms_that_move_A": [["N", 1.62]], "N_at_the_top": {"height_A": -2.03, "neighbours_A": {"Mo": [1.93, 1.95, 2.03, 2.04]}, "next_atom_beyond_those_A": 2.57, "Voronoi_volume_A3": 10.1, "Bader_charge_e": -1.44}, "top_over_its_two_ends_eV": {"r²SCAN": [1.19, 0.94]}, "top_over_the_lowest_form_eV": {"r²SCAN": 1.32}}], "lowest_route_along_[-111]": {"hops_in_a_repeat": 21, "repeat_A": {"[-111]": 11.82, "[1-12]": 2.58}, "highest_hop": 4, "migration_barrier_eV": {"r²SCAN": 1.32, "PBEsol": 1.3, "RPBE": 1.18}}, "lowest_route_along_[1-12]": {"hops_in_a_repeat": 21, "repeat_A": {"[-111]": 11.82, "[1-12]": 2.58}, "highest_hop": 4, "migration_barrier_eV": {"r²SCAN": 1.32, "PBEsol": 1.3, "RPBE": 1.18}}}], "result": {"in the perfect crystal": {"carried_in_r²SCAN_by": "N as an interstitial", "activation_energy_eV": {"r²SCAN": 0.79, "PBEsol": 0.79, "RPBE": 0.68}}, "along [-111]": {"carried_in_r²SCAN_by": "N as an interstitial", "activation_energy_eV": {"r²SCAN": 1.32, "PBEsol": 1.3, "RPBE": 1.18}}, "along [1-12]": {"carried_in_r²SCAN_by": "N as an interstitial", "activation_energy_eV": {"r²SCAN": 1.32, "PBEsol": 1.3, "RPBE": 1.18}}, "segregation_energy_eV_negative_if_bound": {"r²SCAN": -0.88, "PBEsol": -0.83, "RPBE": -0.77}, "easiest_top_over_the_lowest_state_in_the_perfect_crystal_eV": {"r²SCAN": 0.43, "PBEsol": 0.47, "RPBE": 0.41}, "easiest_direction_less_the_perfect_crystal_eV": {"r²SCAN": 0.52, "PBEsol": 0.51, "RPBE": 0.5}, "agreement": "The methods agree on the sign. In r²SCAN, PBEsol and RPBE the activation energy is higher along the interface. They span 0.02 eV, or 4% of the largest.", "with_the_segregation_energy_counted": {"about": "That difference plus the segregation energy is the change in the activation energy of the flux of N, while it's dilute and in equilibrium with the perfect crystal. A strongly bound one soon fills its sites, and then gains less.", "easiest_direction_less_the_perfect_crystal_eV": {"r²SCAN": -0.36, "PBEsol": -0.32, "RPBE": -0.27}, "agreement": "The methods agree on the sign. In r²SCAN, PBEsol and RPBE that flux has a lower activation energy along the interface. They span 0.09 eV, or 25% of the largest."}, "log10_rates": {"about": "The common logarithm of (kT/h) exp(−E/kT), per second, with that activation energy as E. The prefactor is assumed, and entropies and correlation are left out, so it may be off by a few powers of ten.", "at_100_C": {"easiest direction": {"r²SCAN": -4.9, "PBEsol": -4.7, "RPBE": -3.0, "spread": 1.9}, "perfect crystal": {"r²SCAN": 2.2, "PBEsol": 2.2, "RPBE": 3.7, "spread": 1.5}}, "at_400_C": {"easiest direction": {"r²SCAN": 3.3, "PBEsol": 3.4, "RPBE": 4.3, "spread": 1.0}, "perfect crystal": {"r²SCAN": 7.2, "PBEsol": 7.2, "RPBE": 8.1, "spread": 0.9}}}}, "structures": {"of": "N as an interstitial, at the interface, relaxed in r²SCAN", "cell_A": [[-5.4571, -7.7175, 0.0], [11.8238, -2.5725, 0.0], [-0.0549, -0.0776, 21.9907]], "interface_at_z_A": 11.0, "symbols": "Mo Mo Mo Mo Mo Mo Mo Mo Mo Mo Mo Mo Mo Mo Mo Ru Ru Ru Ru Ru Ru Ru Ru Ru Ru Ru Ru Ru Ru Ru Ru Mo Mo Mo Mo Mo Mo Mo Mo Mo Mo Mo Mo Mo Mo Mo Mo Mo Mo Mo Mo Mo Mo Mo Mo Mo Mo Mo Mo Mo Mo Mo Mo Mo Mo Mo Mo Mo Mo Mo Mo Mo Mo Mo Mo Mo Mo Mo Mo Mo Mo Mo Mo Mo Mo Mo Mo Mo Mo Mo Mo Mo Mo Mo Mo Mo Mo Mo Mo Mo Mo Mo Mo Mo Mo Mo Ru Ru Ru Ru Ru Ru Ru Ru Ru Ru Ru Ru Ru Ru Ru Ru Ru Ru Ru Ru Ru Ru Ru Ru Ru Ru Ru Ru Ru Ru Ru Ru Ru Ru Ru Ru Ru Ru Ru Ru Ru Ru Ru Ru Ru Ru Ru Ru N", "lowest_form_A": [[-9.6, 2.37, 20.7], [1.36, 2.37, 20.7], [-6.78, 2.48, 20.73], [-7.78, 4.97, 20.73], [3.18, 4.98, 20.74], [-4.1, 2.36, 20.73], [-5.05, 4.92, 20.72], [-5.85, 7.53, 20.72], [4.89, 7.47, 20.71], [-1.38, 2.41, 20.74], [-2.33, 5.04, 20.72], [-3.19, 7.56, 20.73], [0.4, 4.86, 20.71], [-0.48, 7.5, 20.7], [2.23, 7.55, 20.7], [-4.12, 8.64, 18.44], [-11.72, 2.64, 18.4], [0.66, 8.27, 18.49], [-7.13, 1.98, 18.39], [-9.25, 3.71, 18.49], [0.15, 2.76, 18.44], [-2.31, 1.55, 18.52], [-4.58, 3.24, 18.42], [-6.79, 4.8, 18.42], [2.68, 3.8, 18.52], [-1.99, 4.21, 18.43], [-4.28, 6.01, 18.56], [-6.74, 7.57, 18.43], [3.0, 6.54, 18.44], [0.48, 5.59, 18.4], [-1.85, 7.04, 18.44], [-4.97, 8.9, 0.94], [0.48, 1.16, 0.95], [-2.23, 8.9, 0.94], [-8.61, 3.74, 0.94], [2.3, 3.74, 0.95], [-4.97, 1.17, 0.94], [-5.87, 3.75, 0.97], [-6.78, 6.32, 0.96], [4.12, 6.31, 0.96], [-2.25, 1.16, 0.95], [-3.15, 3.75, 0.96], [-4.06, 6.32, 0.96], [-0.42, 3.73, 0.96], [-1.32, 6.32, 0.94], [1.39, 6.31, 0.95], [-5.88, 7.6, 3.16], [5.03, 7.6, 3.17], [-3.14, 7.6, 3.16], [-9.52, 2.46, 3.17], [1.39, 2.45, 3.17], [-0.42, 7.6, 3.18], [-6.79, 2.46, 3.17], [-7.71, 5.03, 3.17], [3.21, 5.02, 3.18], [2.31, 7.59, 3.18], [-4.05, 2.45, 3.18], [-4.97, 5.02, 3.17], [-1.33, 2.45, 3.18], [-2.22, 5.02, 3.16], [0.49, 5.02, 3.17], [-6.79, 6.3, 5.38], [4.12, 6.3, 5.4], [-4.01, 6.28, 5.34], [-4.96, 8.9, 5.37], [0.48, 1.16, 5.41], [-1.33, 6.31, 5.39], [-2.24, 8.89, 5.39], [-8.62, 3.74, 5.39], [2.3, 3.74, 5.41], [1.4, 6.3, 5.41], [-4.97, 1.16, 5.4], [-5.88, 3.74, 5.39], [-2.24, 1.15, 5.41], [-3.15, 3.73, 5.39], [-0.43, 3.73, 5.4], [-7.71, 5.03, 7.62], [3.23, 5.04, 7.68], [-4.96, 5.01, 7.6], [-5.73, 7.5, 7.43], [5.01, 7.56, 7.69], [-2.25, 5.03, 7.62], [-3.13, 7.61, 7.62], [-9.51, 2.46, 7.63], [1.39, 2.45, 7.63], [0.48, 5.01, 7.61], [-0.44, 7.61, 7.62], [-6.8, 2.46, 7.6], [2.27, 7.61, 7.64], [-4.07, 2.46, 7.62], [-1.35, 2.45, 7.61], [-8.68, 3.76, 9.86], [2.29, 3.78, 9.88], [-5.92, 3.71, 9.82], [-6.75, 6.38, 9.85], [3.66, 6.45, 10.14], [-3.19, 3.83, 9.86], [-4.08, 6.31, 9.88], [-5.03, 8.86, 9.86], [0.46, 1.19, 9.86], [-0.46, 3.64, 9.85], [-1.42, 6.32, 9.87], [-2.2, 8.99, 9.86], [1.19, 6.28, 9.86], [-4.99, 1.14, 9.85], [-2.29, 1.29, 9.87], [-2.62, 8.37, 12.16], [-10.24, 2.45, 12.08], [2.2, 8.0, 12.06], [-5.55, 2.0, 12.15], [-7.66, 3.48, 12.15], [1.72, 2.54, 12.05], [-0.71, 1.42, 12.16], [-2.99, 2.96, 12.17], [-5.22, 4.71, 12.03], [-7.61, 6.22, 12.15], [-0.49, 4.3, 12.19], [-2.72, 5.71, 12.14], [-5.09, 7.4, 12.13], [-7.14, 8.99, 12.26], [2.01, 5.28, 12.18], [-0.23, 6.94, 12.14], [-4.16, 8.67, 14.25], [0.02, 0.05, 14.27], [0.66, 8.23, 14.26], [-7.11, 2.03, 14.23], [-9.31, 3.71, 14.25], [0.19, 2.75, 14.25], [-2.31, 1.55, 14.29], [-4.57, 3.23, 14.23], [-6.82, 4.81, 14.23], [2.67, 3.82, 14.29], [-2.07, 4.29, 14.26], [-4.32, 5.96, 14.27], [-6.64, 7.5, 14.28], [2.96, 6.58, 14.26], [0.46, 5.5, 14.28], [-1.83, 7.02, 14.26], [-2.56, 8.45, 16.31], [-10.2, 2.41, 16.3], [2.24, 8.0, 16.33], [-5.5, 1.94, 16.33], [-7.73, 3.51, 16.33], [1.77, 2.54, 16.32], [-0.73, 1.46, 16.35], [-3.0, 3.01, 16.35], [-5.23, 4.68, 16.3], [-7.55, 6.22, 16.36], [-0.46, 4.2, 16.34], [-2.75, 5.73, 16.34], [-5.06, 7.37, 16.34], [4.56, 6.45, 16.34], [2.06, 5.28, 16.35], [-0.26, 6.96, 16.32], [-6.82, 8.3, 8.9]], "top_of_the_easiest_route_A": [[-9.6, 2.37, 20.7], [1.36, 2.37, 20.7], [-6.78, 2.48, 20.73], [-7.78, 4.97, 20.73], [3.18, 4.98, 20.74], [-4.1, 2.36, 20.73], [-5.05, 4.92, 20.72], [-5.85, 7.53, 20.72], [4.89, 7.47, 20.71], [-1.38, 2.41, 20.74], [-2.33, 5.04, 20.72], [-3.19, 7.56, 20.73], [0.4, 4.86, 20.71], [-0.48, 7.5, 20.7], [2.23, 7.55, 20.7], [-4.12, 8.64, 18.44], [-11.72, 2.64, 18.4], [0.66, 8.27, 18.49], [-7.13, 1.98, 18.39], [-9.25, 3.71, 18.49], [0.15, 2.76, 18.44], [-2.31, 1.55, 18.52], [-4.58, 3.24, 18.42], [-6.79, 4.8, 18.42], [2.68, 3.8, 18.52], [-1.99, 4.21, 18.43], [-4.28, 6.01, 18.56], [-6.74, 7.57, 18.43], [3.0, 6.54, 18.44], [0.48, 5.59, 18.4], [-1.85, 7.04, 18.44], [-4.97, 8.9, 0.94], [0.47, 1.16, 0.94], [-2.24, 8.9, 0.94], [-8.62, 3.75, 0.94], [2.29, 3.74, 0.95], [-4.98, 1.17, 0.94], [-5.88, 3.75, 0.97], [-6.79, 6.32, 0.95], [4.11, 6.31, 0.96], [-2.25, 1.16, 0.95], [-3.16, 3.75, 0.95], [-4.06, 6.33, 0.96], [-0.43, 3.74, 0.96], [-1.33, 6.32, 0.94], [1.38, 6.31, 0.94], [-5.89, 7.6, 3.17], [5.02, 7.6, 3.16], [-3.15, 7.6, 3.16], [-9.52, 2.45, 3.17], [1.39, 2.45, 3.16], [-0.43, 7.6, 3.17], [-6.8, 2.46, 3.16], [-7.71, 5.03, 3.17], [3.2, 5.03, 3.17], [2.29, 7.6, 3.16], [-4.07, 2.46, 3.17], [-4.98, 5.03, 3.17], [-1.35, 2.45, 3.17], [-2.25, 5.03, 3.17], [0.48, 5.02, 3.16], [-6.8, 6.32, 5.39], [4.11, 6.3, 5.38], [-4.07, 6.32, 5.39], [-4.97, 8.88, 5.38], [0.48, 1.18, 5.38], [-1.34, 6.31, 5.39], [-2.25, 8.89, 5.4], [-8.62, 3.74, 5.38], [2.29, 3.74, 5.39], [1.38, 6.31, 5.4], [-4.99, 1.17, 5.38], [-5.9, 3.74, 5.39], [-2.26, 1.16, 5.38], [-3.18, 3.75, 5.38], [-0.43, 3.75, 5.37], [-7.71, 5.05, 7.62], [3.2, 5.04, 7.61], [-4.99, 5.04, 7.62], [-5.87, 7.59, 7.61], [5.1, 7.56, 7.54], [-2.27, 5.03, 7.62], [-3.15, 7.6, 7.62], [-9.51, 2.46, 7.62], [1.43, 2.46, 7.6], [0.46, 4.98, 7.63], [-0.44, 7.58, 7.62], [-6.8, 2.46, 7.59], [2.24, 7.58, 7.6], [-4.11, 2.45, 7.61], [-1.45, 2.49, 7.51], [-8.57, 3.76, 9.85], [2.33, 3.76, 9.87], [-5.92, 3.72, 9.82], [-6.76, 6.39, 9.88], [4.01, 6.31, 9.79], [-3.25, 3.84, 9.88], [-4.08, 6.32, 9.88], [-4.93, 8.83, 9.88], [0.69, 1.06, 9.99], [-0.44, 3.54, 9.82], [-1.37, 6.24, 9.87], [-2.21, 8.96, 9.83], [1.34, 6.26, 9.85], [-5.07, 1.09, 9.84], [-2.52, 1.36, 10.08], [-2.61, 8.38, 12.16], [-10.22, 2.43, 12.17], [2.21, 7.9, 12.12], [-5.54, 1.99, 12.14], [-7.64, 3.48, 12.17], [1.73, 2.52, 12.06], [-0.7, 1.45, 12.19], [-2.96, 3.0, 12.23], [-5.21, 4.7, 12.04], [-7.61, 6.2, 12.18], [-0.49, 4.29, 12.14], [-2.72, 5.69, 12.13], [-5.08, 7.38, 12.15], [-7.17, 8.99, 12.15], [2.06, 5.28, 12.16], [-0.22, 6.93, 12.11], [-4.14, 8.65, 14.27], [0.01, 0.02, 14.26], [0.67, 8.23, 14.25], [-7.08, 2.02, 14.24], [-9.29, 3.7, 14.26], [0.2, 2.76, 14.25], [-2.29, 1.55, 14.3], [-4.57, 3.22, 14.24], [-6.81, 4.81, 14.24], [2.68, 3.82, 14.3], [-2.04, 4.31, 14.27], [-4.31, 5.95, 14.27], [-6.63, 7.52, 14.26], [3.0, 6.56, 14.26], [0.48, 5.49, 14.25], [-1.82, 7.02, 14.26], [-2.55, 8.45, 16.31], [-10.2, 2.41, 16.31], [2.25, 7.98, 16.33], [-5.49, 1.93, 16.34], [-7.72, 3.51, 16.34], [1.78, 2.54, 16.33], [-0.71, 1.45, 16.35], [-2.99, 3.01, 16.35], [-5.22, 4.68, 16.3], [-7.54, 6.22, 16.35], [-0.45, 4.2, 16.35], [-2.74, 5.73, 16.34], [-5.06, 7.36, 16.34], [4.56, 6.44, 16.35], [2.06, 5.28, 16.34], [-0.25, 6.95, 16.3], [-0.96, 1.17, 8.96]]}, "run_times": ["search for forms and paths on the learned potential PET-MAD, 19 runs (128 to 155 atoms): 2 to 1,899 s each on 8 vCPUs (AMD EPYC, Intel Xeon).", "search for forms and paths on the learned potential PET-MAD (155 atoms): 6,053 s on 16 vCPUs (AMD EPYC).", "force constants on the learned potential PET-MAD, from which DFT's optimiser starts, 18 runs (154 to 155 atoms): 42 to 261 s each on 8 vCPUs (AMD EPYC, Intel Xeon).", "r²SCAN relaxations of forms, paths and saddles in the DFT code, 22 runs (154 to 155 atoms): 14 to 174 s each on one H100.", "r²SCAN single point, with a search for lower electronic states, in the DFT code, 17 runs (128 to 155 atoms): 36 to 80 s each on one H100.", "PBEsol stresses of the perfect crystal, for its lattice, in the DFT code (1 atoms): 5 s on 16 vCPUs (AMD EPYC).", "PBEsol single point, with a search for lower electronic states, in the DFT code, 8 runs (128 to 155 atoms): 30 to 48 s each on one H100.", "RPBE stresses of the perfect crystal, for its lattice, in the DFT code (1 atoms): 4 s on 16 vCPUs (AMD EPYC).", "RPBE single point, with a search for lower electronic states, in the DFT code, 8 runs (128 to 155 atoms): 18 to 47 s each on one H100.", "r²SCAN relaxations of forms, paths and saddles in the DFT code, 3 runs (128 to 129 atoms): 866 to 1,011 s each on 8 vCPUs (Intel Xeon).", "r²SCAN single point, with a search for lower electronic states, in the DFT code (128 atoms): 387 s on 16 vCPUs (AMD EPYC).", "PBEsol single point, with a search for lower electronic states, in the DFT code (128 atoms): 217 s on 16 vCPUs (AMD EPYC).", "RPBE single point, with a search for lower electronic states, in the DFT code (128 atoms): 160 s on 16 vCPUs (AMD EPYC)."]}